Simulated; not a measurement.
{"property": "nucleation of a metal on a surface: a small cluster, flat against heaped", "metal": "Nb", "atoms": 6, "substrate": "θ-TaN(0001), with a full layer of NH in the places of the next N", "series": ["Nb clusters on θ-TaN(0001), with a full layer of NH in the places of the next N, by the number of atoms", "Clusters of 6 atoms on θ-TaN(0001), with a full layer of NH in the places of the next N, by the metal", "Clusters of 6 Nb atoms, by the substrate"], "slab": "The slab was cut from the bulk crystal, with 7 atomic layers, and Ta outermost on both sides before its top was covered. The lowest 3 are held at the bulk's places. Its cell has 108 atoms. θ-TaN has the structure of WC, and isn't the usual hexagonal phase, ε. Barrier films are mostly cubic or amorphous. The full, ordered layer is an idealised ending.", "method": "Plane-wave PAW DFT, with a dipole correction, a 3×3 k-mesh and 0.15 eV of Gaussian smearing, from which the energies are extrapolated to none. PBEsol (cutoff 510 eV) chose the structures. r²SCAN+rVV10 (510 eV) and RPBE (510 eV) relaxed those again wherever they give a value, with no wider search. All are on r²SCAN+rVV10's lattice. In the DFT code each final energy had a search for lower electronic states with collinear spins, which doesn't try every magnetic order. There is no spin–orbit, zero-point or thermal term, and no vibrations were calculated. The free atom is in each method's lowest state, which needn't be the real atom's.", "search": "The learned potentials PET-MAD-S v1.6.0 and PET-OMat-S v1.0.0 (with D3) and a third one relaxed 610 random, grown and altered starts, some of them as deep as the lone adatom, and any that split or came within 4.3 Å of its periodic image was dropped. PBEsol at 450 eV on a 2×2 k-mesh shifted off Γ began to relax 19 of their low structures, and went on with 8, of which 5 had the full settings. A potential also chose some of the relaxations' steps, but every structure here ends on DFT's own forces (at most 0.06 eV/Å, or 0.08 in the other relaxed methods).", "definitions": "A cluster is heaped if an atom sits on top of others, or stands over 1.2 Å above one and clearly further from the slab, so an upright one counts. Any other is called flat, and can be tilted, puckered or even three-dimensional. Either may be a saddle. One under which a bond of the slab has parted counts apart, as reacted. Reactions, alloying and defects weren't searched for. But for their difference, the energies are of the lower of flat and heaped, and a positive binding is a gain.", "known_errors": "This method missed our own marks against measurements. In r²SCAN+rVV10, dimers' binding on metals had a median error of 47% (0.09 eV; always guessing the measured median gives 34%), too strong in 6 of 14, with the right sign in 10 of 11 changes over 0.1 eV. Lone atoms' binding, nearly all on metals, had a median error of 26% (0.53 eV; always guessing the measured median gives 15%), too strong in 21 of 26, with the right sign in 48 of 62 changes over 0.1 eV. Whether the flat cluster of six is the lower gave the observed wetting in 50 of 59 pairs, and wrongly said 'wets' in 9 and 'does not wet' in 0, while guessing that metals alone are wetted gets 50. No nitride, silica or passivated face was among these. A search of twice the effort from another seed, on 25 random pairs of this sort, ended over 0.1 eV lower for 8 of 129 structures and as much higher for 1 (by at most 1.2 eV, or 11% of that one's binding against free atoms). It found 6 forms that the first hadn't, and missed 3. With a denser mesh (and a metal one layer thicker) or a wider sheet, the binding per atom of 12 clusters of four against free atoms moved by at most 0.09 eV (2%). Heaped less flat moved by at most 0.11 eV (10% of its mean size), but for one case whose new search missed the lowest heap, by 2.0 eV.", "doubts": ["Some of these results are doubtful; see the notes after them."], "energies_eV": {"heaped less flat, for the whole cluster (positive if flat is lower)": {"PBEsol": -8.25}, "binding per atom, against lone adatoms": {"PBEsol": -0.11, "r²SCAN+rVV10": -0.27, "RPBE": 0.11}, "energy per atom over the bulk metal": {"PBEsol": 1.91, "r²SCAN+rVV10": 1.91, "RPBE": 1.87}, "binding per atom, against free atoms": {"PBEsol": 5.79, "r²SCAN+rVV10": 4.85, "RPBE": 4.52}, "binding against two clusters, of 4 and 2 atoms": {"PBEsol": 0.2, "r²SCAN+rVV10": -0.18, "RPBE": 1.05}, "binding against two clusters, of 3 and 3 atoms": {"PBEsol": 1.85, "r²SCAN+rVV10": 1.48, "RPBE": 2.63}}, "agreement_on_the_sign": {"binding per atom, against lone adatoms": "the methods disagree"}, "changes_of_form": ["In r²SCAN+rVV10 the flat cluster came too near its periodic image.", "In RPBE the flat cluster came too near its periodic image."], "reacted_over_the_lowest_intact_in_PBEsol_eV": -11.38, "structures_in_PBEsol": {"surface_cell_ang": [[10.15, 0.0], [-5.07, 8.79]], "flat": {"shape": "a line", "raised_atoms": 0, "distances_between_neighbours_ang": [2.24, 2.3, 2.31, 3.0, 3.28], "each_atom's_nearest_in_the_slab_ang": ["H 2.11, N 2.19, N 2.27, H 2.39", "H 2.08, N 2.15, N 2.31, H 2.36", "H 2.12, N 2.22, N 2.25", "H 2.05, N 2.13, H 2.31, N 2.42", "H 2.09, N 2.14, H 2.37", "H 2.11, N 2.18, N 2.26, H 2.41"], "heights_over_the_clean_slab's_highest_atom_but_H_ang": [1.72, 1.73, 1.84, 1.78, 1.92, 1.77], "largest_move_of_a_slab_atom_but_H_ang": 0.22, "bader_charge_e": 3.63, "atoms'_Hirshfeld_moments_muB": [0.0, 0.0, 0.1, 0.1, 0.1, 0.0], "moment_of_the_cell_muB": 0.4, "work_function_eV": 3.87, "binding_within_the_cluster_lifted_off_and_frozen_eV": 15.98, "binding_of_that_frozen_cluster_to_the_slab_eV": 10.5, "distance_to_its_periodic_image_ang": 4.5, "atoms_from_its_middle_ang": ["Nb -3.76 2.10 -0.07", "Nb -0.88 0.54 -0.06", "Nb 1.14 -0.56 0.05", "Nb 3.82 -1.90 -0.01", "Nb 5.49 -3.38 0.12", "Nb -5.80 3.19 -0.02"], "nearest_slab_atoms_ang": ["H 5.41 -0.97 -0.90", "H 0.26 2.09 -0.87", "H 4.28 -4.73 -0.92", "H -2.67 3.75 -0.78", "H -5.01 5.02 -0.72", "H 2.55 0.78 -0.79", "N 4.73 -1.09 -1.75", "N 4.74 -4.16 -1.71", "N -0.32 1.78 -1.73", "N -5.38 1.78 -1.64", "N -2.89 3.26 -1.71", "N 2.15 0.36 -1.70", "N -0.31 -1.09 -1.59", "N -5.38 4.67 -1.67", "H 1.90 -2.98 -0.72", "H -3.05 -0.08 -0.76", "H 7.52 -2.48 -0.71", "H -5.71 0.99 -0.99", "N 2.23 -2.66 -1.68", "H -8.14 3.19 -0.74", "H -0.74 -1.82 -0.95", "N 7.21 -2.61 -1.70", "N -2.89 0.27 -1.75", "N -7.98 3.19 -1.77", "Ta -3.72 1.75 -3.01", "Ta -1.19 0.28 -3.01", "Ta -6.27 3.22 -2.99", "Ta 3.89 -2.66 -2.99", "Ta 1.35 -1.19 -2.97", "Ta 6.43 -4.12 -2.99"]}, "heaped": {"shape": "three-dimensional", "raised_atoms": 3, "distances_between_neighbours_ang": [2.41, 2.45, 2.5, 2.52, 2.61, 2.65, 2.73, 2.73, 2.83, 2.97, 3.0, 3.11], "each_atom's_nearest_in_the_slab_ang": ["N 2.06, N 2.09, N 2.14", "N 3.72", "H 3.43", "H 2.88", "N 2.08, N 2.14, N 2.16, H 2.32", "N 2.17, N 2.17, N 2.21, H 2.40, H 2.40"], "heights_over_the_clean_slab's_highest_atom_but_H_ang": [1.19, 3.62, 3.87, 3.6, 1.27, 1.41], "largest_move_of_a_slab_atom_but_H_ang": 0.77, "bader_charge_e": 2.43, "atoms'_Hirshfeld_moments_muB": [0.0, 0.0, 0.0, 0.0, 0.0, 0.0], "moment_of_the_cell_muB": 0.0, "work_function_eV": 3.2, "binding_within_the_cluster_lifted_off_and_frozen_eV": 26.54, "binding_of_that_frozen_cluster_to_the_slab_eV": 8.19, "distance_to_its_periodic_image_ang": 7.2, "atoms_from_its_middle_ang": ["Nb -0.72 -1.85 -1.30", "Nb -0.38 -0.97 1.13", "Nb -1.03 1.43 1.38", "Nb 1.29 0.83 1.11", "Nb 1.59 -0.40 -1.22", "Nb -0.76 0.97 -1.08"], "nearest_slab_atoms_ang": ["N 1.16 -2.37 -1.95", "N 0.99 1.25 -2.33", "N -1.97 -0.44 -2.20", "N -1.70 -3.43 -2.37", "N 3.42 -0.44 -2.36", "N -1.68 2.49 -2.39", "H 1.41 1.89 -1.57", "H -1.98 2.99 -1.53", "H -2.01 -3.92 -1.50", "H 4.06 -0.35 -1.54", "H -2.84 -0.45 -1.61", "H 1.54 -3.13 -1.35", "Ta 0.04 -3.40 -3.65", "Ta -0.01 -0.38 -3.72", "Ta -2.53 -1.93 -3.70", "Ta 2.56 -1.94 -3.64", "Ta 2.58 1.02 -3.73", "Ta 0.00 2.52 -3.72", "Ta -2.54 1.04 -3.71"]}, "reacted": {"shape": "planar", "distances_between_neighbours_ang": [2.78, 2.78, 2.79, 2.79, 2.79, 2.79, 2.84, 2.85, 2.85], "each_atom's_nearest_in_the_slab_ang": ["H 1.96, H 1.96, H 2.03, N 2.18, N 2.18, N 2.18", "H 1.96, H 1.96, H 2.04, N 2.18, N 2.18, N 2.19", "H 1.97, H 1.97, N 2.00, N 2.00, N 2.18", "H 1.96, H 1.96, N 2.00, N 2.00, N 2.18", "H 1.96, H 1.96, H 2.03, N 2.18, N 2.18, N 2.18", "H 1.97, H 1.97, N 2.00, N 2.00, N 2.18"], "heights_over_the_clean_slab's_highest_atom_but_H_ang": [1.47, 1.47, 1.24, 1.24, 1.47, 1.24], "slab_bonds_parted": {"H–N": 7}, "largest_move_of_a_slab_atom_but_H_ang": 0.12, "bader_charge_e": 9.05, "atoms'_Hirshfeld_moments_muB": [0.0, 0.0, 0.0, 0.0, 0.0, 0.0], "moment_of_the_cell_muB": 0.0, "work_function_eV": 4.11, "distance_to_its_periodic_image_ang": 5.3, "atoms_from_its_middle_ang": ["Nb -1.64 0.00 0.12", "Nb 0.83 1.43 0.12", "Nb -1.60 2.78 -0.12", "Nb -1.61 -2.78 -0.12", "Nb 0.82 -1.42 0.12", "Nb 3.20 0.00 -0.12"], "nearest_slab_atoms_ang": ["H -2.18 1.50 1.26", "H 2.39 -1.14 1.26", "H -0.21 -2.64 1.26", "H -2.18 -1.51 1.26", "H -0.21 2.64 1.26", "H 2.39 1.14 1.26", "N 2.51 -1.48 -1.26", "N -2.54 1.43 -1.26", "N 2.51 1.49 -1.26", "N 0.03 2.92 -1.26", "N -2.54 -1.43 -1.26", "N 0.03 -2.92 -1.26", "H 0.00 0.00 1.31", "N -2.54 -4.40 -1.24", "N -2.54 4.40 -1.23", "N 5.08 0.00 -1.23", "N 0.00 0.00 -1.32", "H -2.80 -4.85 -0.33", "H -2.80 4.85 -0.33", "H 5.60 0.00 -0.33", "Ta 1.70 0.00 -2.62", "Ta -0.85 1.47 -2.62", "Ta -0.85 -1.47 -2.62", "Ta -3.40 -2.92 -2.56", "Ta -0.83 -4.40 -2.56", "Ta -3.39 2.92 -2.56", "Ta 4.23 -1.48 -2.56", "Ta 4.23 1.48 -2.56", "Ta -0.83 4.40 -2.56", "Ta 1.70 2.94 -2.57", "Ta -3.39 0.00 -2.57", "Ta 1.70 -2.94 -2.57"]}}, "lone_adatom": {"binding_against_the_free_atom_eV": {"PBEsol": 5.9, "r²SCAN+rVV10": 5.12, "RPBE": 4.41}, "in_PBEsol": {"each_atom's_nearest_in_the_slab_ang": ["N 1.97, N 1.97, N 1.97"], "heights_over_the_clean_slab's_highest_atom_but_H_ang": [1.08], "largest_move_of_a_slab_atom_but_H_ang": 0.16, "bader_charge_e": 1.27, "atoms'_Hirshfeld_moments_muB": [0.7], "moment_of_the_cell_muB": 0.9, "work_function_eV": 2.78}}, "free_atom's_unpaired_electrons": {"PBEsol": 5.0, "r²SCAN+rVV10": 5.0, "RPBE": 5.0}, "bulk_metal_cohesive_energy_eV": {"PBEsol": 7.7, "r²SCAN+rVV10": 6.76, "RPBE": 6.39}, "clean_slab_in_PBEsol": {"work_function_eV": 2.85}, "other_runs": "Those of the lone adatom, the clean slab and the other references are in this pair's record of two atoms, and each smaller cluster's in its own.", "notes_on_the_results": {"doubts": ["With 5 Nb, a heaped structure that was about 0.9 eV lower on the rough settings didn't keep that form as it was relaxed further. So the heaped one that is left lies high, and the energies that would rest on it are left out.", "With 4, 5 and 6 Nb a learned potential gave a lower structure that came too near its periodic image, such as an endless chain, so a larger cell may hold a lower and longer shape.", "With 1, 2, 3, 4, 5 and 6 Nb a reacted structure lies lower in PBEsol, so the intact ones that the energies use are only metastable.", "The program questioned the state or energy of the heaped cluster in r²SCAN+rVV10 (unconfirmed_state), the free atom in PBEsol (fractionally_occupied_shell) and the clean slab in r²SCAN+rVV10 (lower_energy_magnetic_state).", "The clean slab is magnetic in r²SCAN+rVV10, which may be an artefact, and the energies there include whatever of that magnetism the metal quenches."]}, "run_times": ["relaxations with a learned potential, and not DFT, 4 runs (114 atoms): 1 to 38 s each on one shared H100.", "search for a cluster's structures on the learned potential PET-MAD-S v1.6.0 (114 atoms): 1,341 s on 8 vCPUs (AMD EPYC).", "search for a cluster's structures on the learned potential PET-OMat-S v1.0.0 (114 atoms): 655 s on 8 vCPUs (Intel Xeon).", "PBEsol points of a first look at a cluster, in the DFT code, 9 runs (114 atoms): 11 to 14 s each on one H100.", "PBEsol points of a first look at a cluster (first steps chosen on PET-MAD-S v1.6.0, corrected to them), in the DFT code, 6 runs (114 atoms): 18 to 23 s each on one H100.", "PBEsol points of a first look at a cluster (first steps chosen on PET-OMat-S v1.0.0, corrected to them), in the DFT code, 4 runs (114 atoms): 18 to 35 s each on one H100.", "PBEsol points that relax a cluster, in the DFT code, 3 runs (114 atoms): 17 to 20 s each on one H100.", "PBEsol points that relax a cluster (first steps chosen on PET-OMat-S v1.0.0, corrected to them), in the DFT code, 2 runs (114 atoms): 18 to 38 s each on one H100.", "PBEsol points that relax a cluster (first steps chosen on PET-MAD-S v1.6.0, corrected to them), in the DFT code, 3 runs (114 atoms): 30 to 39 s each on one H100.", "PBEsol points that relax a cluster, with the search for lower states, in the DFT code, 3 runs (114 atoms): 37 to 79 s each on one H100.", "PBEsol points that relax a cluster, with the search for lower states (first steps chosen on PET-MAD-S v1.6.0, corrected to them), in the DFT code, 2 runs (114 atoms): 47 to 61 s each on one H100.", "search for a cluster's structures at the lone adatom's depth, on the learned potential PET-MAD-S v1.6.0, 3 runs (114 atoms): 216 to 272 s each on 16 vCPUs (AMD EPYC, Intel Xeon).", "search for a cluster's structures at the lone adatom's depth, on the learned potential PET-OMat-S v1.0.0, 3 runs (114 atoms): 154 to 304 s each on 16 vCPUs (AMD EPYC, Intel Xeon).", "r²SCAN+rVV10 points that relax a cluster, with the search for lower states, in the DFT code, 2 runs (114 atoms): 211 to 227 s each on one H100.", "RPBE points that relax a cluster, with the search for lower states, in the DFT code, 2 runs (114 atoms): 55 to 236 s each on one H100.", "PBEsol single points of a cluster lifted off its slab, with the search for lower states, in the DFT code, 2 runs (6 atoms): 9 to 16 s each on one H100."]}